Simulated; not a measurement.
{"material": "amorphous Mg₄₈Si₄₅Ti₇ oxynitride with 12% N", "family": "silicate, aluminate and oxynitride glasses", "design": {"Al": 0, "Mg": 48, "Sr": 0, "La": 0, "Y": 0, "Sc": 0, "Ta": 0, "Ti": 7, "nitrogen": 12}, "nominal_atomic_percent": {"Mg": 19.72, "Si": 18.49, "Ti": 2.88, "O": 51.84, "N": 7.07}, "method": "One small cell of this glass, which a learned potential quenched from the melt. r²SCAN in the DFT code relaxed the atoms without spin, in a cell whose volume the potential had set, and HSE06 was run on the result. A gap lies between a cell's highest filled and lowest empty levels at Γ, so tail and defect states count. The formation energy is from the elements' crystals and O₂ and N₂ molecules, with no correction. The quench is many orders of magnitude faster than any real melt's, and the glass has no hydrogen or pores, so a deposited film may be denser or lighter. This composition may crystallise, unmix or lose nitrogen when it is really melted.", "check_against_measurements": "None of these values has been checked against measurements.", "atoms_in_the_cell": {"Mg": 16, "N": 6, "O": 43, "Si": 16, "Ti": 2}, "shows_crystalline_order": false, "formation_energy_ev_per_atom": -2.681, "r2scan_gap_ev": 3.069, "hse06_gap_ev": 4.258, "relaxation": {"converged": true, "steps": 13, "energy_change_ev": -0.28, "largest_force_left_ev_per_angstrom": 0.06}, "structure_from_the_learned_potential": {"cubic_cell_side_angstrom": 10.092, "positions_angstrom": {"Mg": [[6.94, 4.877, 3.582], [4.002, 4.476, 9.496], [9.435, 2.063, 4.637], [3.116, 9.887, 2.115], [10.021, 5.789, 3.448], [2.209, 2.709, 6.973], [1.86, 0.797, 9.599], [0.665, 9.922, 6.996], [8.118, 9.726, 9.222], [9.707, 8.945, 1.789], [5.839, 7.343, 5.571], [3.024, 9.314, 5.217], [5.075, 2.348, 2.403], [7.744, 7.691, 3.427], [1.649, 6.549, 6.647], [5.789, 7.193, 9.267]], "N": [[8.746, 1.59, 9.834], [0.196, 4.126, 9.061], [3.081, 3.423, 5.132], [4.971, 8.895, 2.223], [9.585, 10.088, 4.971], [6.437, 1.16, 1.382]], "O": [[5.555, 5.082, 8.478], [8.811, 5.296, 7.11], [7.052, 0.69, 5.832], [5.923, 1.146, 8.278], [3.348, 2.606, 8.629], [4.74, 3.19, 0.673], [5.454, 2.699, 6.214], [1.314, 8.327, 5.855], [0.87, 1.485, 8.056], [0.472, 6.724, 8.425], [7.541, 8.224, 5.318], [1.287, 2.638, 0.938], [1.884, 9.292, 3.601], [4.242, 8.009, 4.713], [1.018, 0.257, 1.456], [8.765, 9.516, 7.406], [2.38, 4.996, 0.616], [8.357, 5.792, 9.784], [3.601, 0.533, 0.318], [8.634, 4.235, 4.518], [3.38, 6.669, 2.569], [8.152, 5.983, 2.425], [5.112, 5.249, 5.796], [2.37, 0.985, 5.71], [0.163, 3.145, 6.25], [7.665, 3.672, 1.297], [1.126, 2.139, 3.57], [5.181, 7.327, 7.37], [3.58, 1.387, 3.257], [9.872, 7.777, 3.472], [7.788, 9.086, 2.16], [0.581, 5.617, 5.292], [4.242, 6.571, 0.102], [5.524, 3.637, 3.781], [6.531, 8.839, 10.01], [3.074, 5.547, 7.531], [5.996, 6.668, 3.579], [1.695, 7.498, 0.646], [7.888, 2.637, 7.298], [1.638, 9.111, 8.583], [9.538, 8.54, 10.011], [9.084, 1.841, 2.373], [0.006, 4.838, 1.548]], "Si": [[9.565, 4.56, 5.835], [7.891, 1.997, 1.133], [1.013, 4.143, 0.432], [2.607, 1.997, 4.405], [4.659, 7.57, 3.188], [0.6, 1.679, 2.075], [9.445, 5.51, 8.575], [0.831, 8.028, 9.417], [6.361, 9.495, 1.44], [8.205, 9.599, 5.876], [0.578, 8.861, 4.444], [4.672, 5.766, 7.32], [8.476, 5.068, 1.156], [6.554, 1.803, 6.944], [2.964, 6.527, 1.012], [4.714, 3.729, 5.194]], "Ti": [[4.67, 1.749, 9.635], [9.431, 2.442, 8.343]]}}, "structure_relaxed_by_dft": {"cubic_cell_side_angstrom": 10.092, "positions_angstrom": {"Mg": [[6.886, 4.945, 3.703], [3.971, 4.491, 9.482], [9.431, 2.026, 4.965], [3.078, 9.921, 2.08], [9.965, 5.811, 3.479], [2.223, 2.757, 6.966], [1.884, 0.879, 9.584], [0.635, 9.873, 7.017], [8.09, 9.7, 9.196], [9.659, 9.047, 1.812], [5.838, 7.391, 5.559], [3.012, 9.401, 5.165], [5.031, 2.34, 2.361], [7.721, 7.708, 3.39], [1.788, 6.58, 6.628], [5.766, 7.226, 9.269]], "N": [[8.656, 1.613, 9.697], [0.192, 4.133, 9.125], [3.126, 3.435, 5.13], [4.938, 8.925, 2.22], [9.53, 10.037, 5.029], [6.398, 1.184, 1.301]], "O": [[5.581, 4.973, 8.493], [8.832, 5.272, 7.184], [6.825, 0.264, 5.932], [6.02, 1.24, 8.32], [3.333, 2.597, 8.608], [4.691, 3.199, 0.654], [5.535, 2.564, 6.111], [1.35, 8.35, 5.849], [0.812, 1.491, 8.038], [0.529, 6.751, 8.455], [7.661, 7.992, 5.324], [1.318, 2.699, 1.027], [1.84, 9.315, 3.584], [4.209, 8.042, 4.731], [0.99, 0.332, 1.452], [8.777, 9.323, 7.434], [2.363, 5.043, 0.633], [8.39, 5.876, 9.81], [3.615, 0.559, 0.304], [8.645, 4.37, 4.586], [3.365, 6.695, 2.59], [8.077, 5.964, 2.431], [5.236, 5.156, 5.79], [2.3, 1.032, 5.7], [0.275, 3.284, 6.283], [7.645, 3.692, 1.17], [1.031, 2.169, 3.638], [5.267, 7.243, 7.364], [3.518, 1.405, 3.249], [9.855, 7.792, 3.45], [7.743, 9.14, 2.177], [0.601, 5.728, 5.32], [4.254, 6.536, 0.094], [5.557, 3.601, 3.733], [6.514, 8.851, 10.012], [3.173, 5.514, 7.501], [5.962, 6.719, 3.593], [1.764, 7.577, 0.658], [8.104, 2.241, 6.866], [1.635, 9.155, 8.609], [9.548, 8.553, 10.06], [9.034, 1.857, 2.267], [10.07, 4.878, 1.602]], "Si": [[9.62, 4.656, 5.863], [7.846, 2.017, 1.037], [1.004, 4.182, 0.498], [2.575, 2.038, 4.403], [4.631, 7.618, 3.202], [0.563, 1.732, 2.116], [9.498, 5.545, 8.629], [0.849, 8.067, 9.457], [6.321, 9.531, 1.428], [8.184, 9.405, 5.925], [0.562, 8.854, 4.452], [4.782, 5.679, 7.311], [8.451, 5.083, 1.153], [6.578, 1.606, 6.861], [2.992, 6.558, 1.021], [4.774, 3.658, 5.163]], "Ti": [[4.672, 1.788, 9.621], [9.413, 2.459, 8.282]]}}, "run_times": ["a learned potential's quench at 7 K/ps in LAMMPS, 4 melts to a run, 4 runs (397 to 399 atoms): 3,172 to 4,195 s each on 4 vCPUs (AMD EPYC).", "a learned potential's quench of 6 small cells in LAMMPS (80 atoms): 386 s on 4 vCPUs (AMD EPYC).", "r²SCAN relaxation, 6 runs (80 to 83 atoms): 23 to 124 s each on 16 vCPUs (Intel Xeon).", "r²SCAN single point, 6 runs (80 to 83 atoms): 7 to 27 s each on 16 vCPUs (Intel Xeon).", "HSE06 single point, 6 runs (80 to 83 atoms): 18 to 34 s each on 16 vCPUs (Intel Xeon)."]}